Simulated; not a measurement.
{"subject": "Segregation of Hf to the Σ3 (112)[1-10] symmetric tilt boundary of Rh (fcc)", "series": ["Guests at the Σ3 (112)[1-10] symmetric tilt boundary of Rh (fcc), in which the guest changes", "Hf at the grain boundaries of Rh (fcc), in which the boundary changes", "Hf at the Σ3 (112)[1-10] symmetric tilt boundary of fcc metals, in which the host changes"], "method": "Plane-wave PAW r²SCAN, at a cutoff of 450 eV, with no spin–orbit coupling, zero-point energy or entropy. The periodic cell has 128 sites and one guest for every 0.71 nm² of the boundary, 8.5 Å from its images. Its size is fixed, and its second boundary, whose atoms are held, is 12.6 Å away. The learned potential PET-MAD proposed forms at the boundary from 20 starts. r²SCAN relaxed 5 of those forms, mostly the likeliest to be lowest. The perfect crystal, in a cell of 108 sites, was searched likewise. The starts had the guest both on sites and in holes, and an atom that it replaces goes to the perfect crystal. A guest beside a vacancy wasn't tried, and a large one may lie lower there. Relaxations ran to 0.015 eV/Å, looser than the program's default, on 5 k-points with a Gaussian smearing of 0.25 eV. Each energy is a single point on 33 k-points, at a smearing of 0.15 eV, with a search for lower electronic states, extrapolated to no smearing. In those the program solves a few k-points and interpolates to the rest, which isn't its default, and the search's trials take a coarser mesh. The other cells' meshes are about as dense. The other methods are such single points on r²SCAN's lowest structures, scaled to their own volume of Rh: PBEsol (360 eV, lengths × 0.9943) and RPBE (360 eV, lengths × 1.0142). Neighbours are an element's atoms up to 1.25 times as far as its nearest. A segregation energy is a form's energy less that of the guest's lowest form in the perfect crystal, so a negative one means that the boundary binds it. Whether the guest would dissolve or precipitate isn't tested.", "known_errors": "In our tests on 14 cases in metals, twice the area moved the lowest segregation energy by 0.04 eV on average (6% of the mean size, and at most 0.20 eV), and the change in the work of separation by 0.05 eV on average (5% of the mean size, and at most 0.39 eV). Harder searches on other potentials found a form over 0.05 eV lower, in the bulk or at the boundary, in none of 40 random cases, and on the faces in 1 of 40.", "lab_check": "This sort missed its lab check, of segregation energies in metals. Differences between guests' enthalpies in one metal were off by 0.43 eV, or 139% of their measured size. The median of three of our higher-energy boundaries stood for a polycrystal. Ours is the lowest site's energy at 0 K, while a measurement is made hot, and averages over many sites.", "clean_boundary": {"method": "r²SCAN", "crystal": "fcc", "sigma": 3, "disorientation_deg": 60.0, "energy_J_m2": 0.969, "excess_volume_A": 0.21, "work_of_separation_J_m2": 4.25, "roomiest_hole_radius_A": 2.03, "roomiest_hole_radius_in_the_bulk_A": 1.9, "repeat_in_coincidence_cells": 1, "found_by": "A search of 2,551 trials on interatomic potentials, ranked by the learned PET-MAD, varied the grains' slide, the boundary's number of atoms and its repeat, at the crystal's composition. r²SCAN relaxed the lowest candidates, and this is the lowest of those that ended soundly, or the simplest that ties with it."}, "in_the_perfect_crystal": [{"form": "in place of Rh", "r²SCAN": {"site_without_the_guest": {"neighbours": "12 Rh at a mean 2.69 Å", "Voronoi_volume_A3": 13.7}, "guest_to_neighbours_A": {"Rh": [2.71, 2.71, 2.72, 2.72, 2.72, 2.72, 2.72, 2.72, 2.72, 2.72, 2.72, 2.72]}, "guest_Voronoi_volume_A3": 14.2, "largest_move_of_the_host_A": 0.04, "guest_Bader_charge_e": 1.77}}], "at_the_boundary": [{"form": "in place of Rh, 2.0 Å from the plane (the roomiest site)", "such_places_per_nm2": 11.31, "r²SCAN": {"site_without_the_guest": {"neighbours": "11 Rh at a mean 2.70 Å", "Voronoi_volume_A3": 14.8}, "guest_to_neighbours_A": {"Rh": [2.63, 2.69, 2.71, 2.71, 2.73, 2.73, 2.75, 2.75, 2.94, 2.94, 3.01]}, "guest_Voronoi_volume_A3": 15.9, "largest_move_of_the_host_A": 0.23, "guest_Bader_charge_e": 1.82, "segregation_energy_eV": -0.21}}, {"form": "in place of Rh, 0.5 Å from the plane", "such_places_per_nm2": 11.31, "r²SCAN": {"site_without_the_guest": {"neighbours": "10 Rh at a mean 2.65 Å", "Voronoi_volume_A3": 14.6}, "guest_to_neighbours_A": {"Rh": [2.61, 2.61, 2.69, 2.69, 2.73, 2.73, 2.73, 2.74, 2.74, 2.76]}, "guest_Voronoi_volume_A3": 15.4, "largest_move_of_the_host_A": 0.11, "guest_Bader_charge_e": 1.77, "segregation_energy_eV": 0.03}}, {"form": "in place of Rh, 3.6 Å from the plane", "such_places_per_nm2": 11.31, "r²SCAN": {"site_without_the_guest": {"neighbours": "12 Rh at a mean 2.69 Å", "Voronoi_volume_A3": 13.7}, "guest_to_neighbours_A": {"Rh": [2.69, 2.69, 2.69, 2.69, 2.72, 2.72, 2.72, 2.73, 2.73, 2.74, 2.74, 2.78]}, "guest_Voronoi_volume_A3": 14.2, "largest_move_of_the_host_A": 0.09, "guest_Bader_charge_e": 1.77, "segregation_energy_eV": 0.05}}, {"form": "in place of Rh, 1.4 Å from the plane", "such_places_per_nm2": 11.31, "r²SCAN": {"site_without_the_guest": {"neighbours": "11 Rh at a mean 2.65 Å", "Voronoi_volume_A3": 13.8}, "guest_to_neighbours_A": {"Rh": [2.62, 2.62, 2.64, 2.65, 2.71, 2.72, 2.72, 2.76, 2.76, 2.79, 2.79]}, "guest_Voronoi_volume_A3": 14.7, "largest_move_of_the_host_A": 0.15, "guest_Bader_charge_e": 1.75, "segregation_energy_eV": 0.11}}, {"form": "in place of Rh, 2.8 Å from the plane (the tightest site)", "such_places_per_nm2": 11.31, "r²SCAN": {"site_without_the_guest": {"neighbours": "12 Rh at a mean 2.68 Å", "Voronoi_volume_A3": 13.6}, "guest_to_neighbours_A": {"Rh": [2.67, 2.69, 2.69, 2.69, 2.71, 2.71, 2.71, 2.71, 2.73, 2.73, 2.75, 2.75]}, "guest_Voronoi_volume_A3": 14.1, "largest_move_of_the_host_A": 0.07, "guest_Bader_charge_e": 1.75, "segregation_energy_eV": 0.15}}], "lowest_form": {"segregation_energy_eV": {"r²SCAN": -0.21, "PBEsol": -0.3, "RPBE": -0.23}, "agreement": "The methods agree on the sign. In r²SCAN, PBEsol and RPBE the boundary binds the guest. They span 0.09 eV, or 30% of the largest."}, "cohesion": {"method": "The cell is parted at the weakest cut that was found for the clean boundary (others may be as weak) by 13 Å of vacuum, with a dipole correction, and relaxed. The change in the work of separation is the guest's energy on the faces less that in its lowest form at the boundary (Rice and Wang's measure), so a positive one strengthens it and a negative one embrittles it. This is ideal brittle parting, with no plasticity, and it matters only as far as the guest gathers there. r²SCAN relaxed 3 of the potential's forms on the faces.", "lab_check": "This sort passed its lab check, of the sign of a guest's effect on cohesion in metals. Most of those measurements are loose, and the size of the change is unchecked.", "with_the_guest_in_its_lowest_form_on_or_just_under_either_face": {"form": "in place of Rh, 0.5 Å beneath the outermost plane of a face, though open to the vacuum", "r²SCAN": {"site_without_the_guest": {"neighbours": "9 Rh at a mean 2.66 Å"}, "guest_to_neighbours_A": {"Rh": [2.65, 2.65, 2.73, 2.73, 2.74, 2.74, 2.76, 2.77, 2.78]}, "largest_move_of_the_host_A": 0.08, "guest_Bader_charge_e": 1.72, "change_in_work_function_eV": -0.19, "segregation_energy_eV": -0.31}, "change_in_work_of_separation_eV_per_guest": {"r²SCAN": -0.1, "PBEsol": -0.13, "RPBE": 0.02}, "at_this_coverage": {"r²SCAN": {"J_m2": -0.02, "percent_of_the_clean_work": -0.5}}, "agreement": "In r²SCAN and PBEsol it lowers the work of separation of the boundary. In RPBE the value is within 0.05 eV of zero. They span 0.15 eV, or 115% of the largest."}, "with_the_guest_left_where_that_cut_finds_it": {"form": "in place of Rh, 1.1 Å beneath the outermost plane of a face, though open to the vacuum", "r²SCAN": {"site_without_the_guest": {"neighbours": "10 Rh at a mean 2.69 Å"}, "guest_to_neighbours_A": {"Rh": [2.62, 2.71, 2.72, 2.72, 2.72, 2.76, 2.76, 2.87, 2.87, 2.87]}, "largest_move_of_the_host_A": 0.13, "guest_Bader_charge_e": 1.76, "change_in_work_function_eV": -0.04, "segregation_energy_eV": -0.22}, "change_in_work_of_separation_eV_per_guest": {"r²SCAN": 0.0, "PBEsol": 0.0, "RPBE": 0.08}, "at_this_coverage": {"r²SCAN": {"J_m2": 0.0, "percent_of_the_clean_work": 0.0}}, "agreement": "In RPBE it raises the work of this parting, which isn't the easiest. In r²SCAN and PBEsol the value is within 0.05 eV of zero. They span 0.08 eV, or 100% of the largest."}}, "structure": {"about": "The lowest form at the boundary, relaxed in r²SCAN, in Å, from the guest outwards. The boundary is normal to z.", "cell": [[5.375, 6.583, 0.0], [-5.375, 6.583, 0.0], [0.0, 0.0, 25.238]], "atoms": "Hf 0.00 0.00 0.00; Rh 0.00 2.30 1.27; Rh 0.00 -1.35 2.33; Rh -2.70 -0.11 -0.28; Rh 2.70 -0.11 -0.28; Rh -1.35 2.10 -1.11; Rh 1.35 2.10 -1.11; Rh -1.36 -2.36 0.34; Rh 1.36 -2.36 0.34; Rh -1.33 -0.11 -2.61; Rh 1.33 -0.11 -2.61; Rh 0.00 -2.30 -1.93; Rh -1.33 0.86 3.02; Rh 1.33 0.86 3.02; Rh 2.66 2.11 1.19; Rh -2.66 2.11 1.19; Rh 2.68 -1.26 2.26; Rh -2.68 -1.26 2.26; Rh 0.00 2.05 -3.43; Rh -2.66 -2.28 -1.96; Rh 2.66 -2.28 -1.96; Rh -1.36 4.28 0.32; Rh 1.36 4.28 0.32; Rh 0.00 -4.46 1.18; Rh 0.00 4.28 -1.96; Rh -4.03 -0.12 -2.64; Rh 4.03 -0.12 -2.64; Rh -2.69 2.06 -3.44; Rh 2.69 2.06 -3.44; Rh -1.35 -4.52 -1.11; Rh 1.35 -4.52 -1.11; Rh 0.00 3.10 3.75; Rh 1.35 -1.32 4.56; Rh -1.35 -1.32 4.56; Rh 0.00 -0.13 -4.95; Rh -1.34 -2.33 -4.25; Rh 1.34 -2.33 -4.25; Rh -4.03 0.88 3.04; Rh 4.03 0.88 3.04; Rh 0.00 -3.54 3.75; Rh 0.00 0.90 5.34; Rh 2.68 3.09 3.71; Rh -2.69 3.09 3.70; Rh 2.70 -0.14 -4.98; Rh -2.70 -0.14 -4.98; Rh 0.00 -4.54 -3.44; Rh 0.00 5.33 2.26; Rh -2.69 0.90 5.35; Rh 2.69 0.90 5.35; Rh -1.35 4.25 -4.25; Rh 1.35 4.25 -4.25; Rh 4.03 -1.31 4.54; Rh -4.03 -1.31 4.54; Rh -1.34 2.05 -5.76; Rh 1.34 2.05 -5.76; Rh 0.00 6.49 -0.25; Rh -1.35 3.09 6.07; Rh 1.35 3.09 6.07; Rh 0.00 -2.35 -6.57; Rh 0.00 -1.30 6.88; Rh -1.35 -3.50 6.07; Rh 1.35 -3.50 6.07; Rh -1.34 -0.16 -7.27; Rh 1.34 -0.16 -7.27; Rh -1.34 -4.53 -5.76; Rh 1.34 -4.53 -5.76; Rh -2.69 -2.35 -6.58; Rh 2.69 -2.35 -6.58; Rh -2.69 -1.30 6.88; Rh 2.69 -1.30 6.88; Rh 0.00 -5.70 5.35; Rh 0.00 4.23 -6.58; Rh -1.34 0.89 7.66; Rh 1.34 0.89 7.66; Rh 0.00 6.45 -4.96; Rh -4.03 -0.16 -7.27; Rh 4.03 -0.16 -7.26; Rh 0.00 2.03 -8.09; Rh 0.00 5.28 6.87; Rh -4.03 0.89 7.67; Rh 4.03 0.89 7.67; Rh -2.68 2.04 -8.09; Rh 2.69 2.04 -8.09; Rh 0.00 3.10 8.39; Rh 0.00 -3.48 8.39; Rh 0.00 -4.55 -8.10; Rh -2.69 3.10 8.39; Rh 2.69 3.10 8.39; Rh -1.34 -2.39 -8.93; Rh 1.35 -2.39 -8.93; Rh -1.34 -1.29 9.19; Rh 1.35 -1.29 9.19; Rh 0.00 -0.16 -9.56; Rh -2.69 -0.16 -9.56; Rh 2.69 -0.16 -9.56; Rh -1.34 4.19 -8.93; Rh 1.35 4.19 -8.93; Rh 0.00 0.91 10.00; Rh -4.03 -1.29 9.19; Rh 4.03 -1.29 9.19; Rh -2.69 0.91 10.00; Rh 2.69 0.91 10.00; Rh -1.34 1.96 -10.37; Rh 1.35 1.96 -10.37; Rh -1.34 3.10 10.70; Rh 1.34 3.10 10.70; Rh -1.34 -3.49 10.70; Rh 1.34 -3.49 10.70; Rh -1.34 -4.62 -10.37; Rh 1.35 -4.62 -10.37; Rh 0.00 -5.68 9.99; Rh 0.00 6.42 -9.56; Rh 0.00 -1.27 11.52; Rh -1.34 -1.33 -11.44; Rh 1.35 -1.33 -11.44; Rh -2.69 -1.27 11.52; Rh 2.69 -1.27 11.52; Rh -4.03 -1.33 -11.44; Rh 4.03 -1.33 -11.44; Rh -1.34 0.90 12.36; Rh 1.35 0.90 12.36; Rh 0.00 3.13 -12.25; Rh 0.00 5.31 11.52; Rh 0.00 -3.46 -12.25; Rh -2.69 3.13 -12.25; Rh 2.69 3.13 -12.25; Rh -4.03 0.90 12.36; Rh 4.03 0.90 12.36"}, "run_times": ["relaxations with the learned potential PET-MAD, which propose the guest's sites, 3 runs (108 to 128 atoms): 147 to 225 s each on 16 vCPUs (AMD EPYC).", "r²SCAN relaxation, 10 runs (108 to 128 atoms): 100 to 757 s each on 8 vCPUs (AMD EPYC, Intel Xeon).", "r²SCAN single point, with a search for lower electronic states, in the DFT code, 2 runs (108 to 128 atoms): 33 to 144 s each on one H200.", "r²SCAN single point, with a search for lower electronic states, in the DFT code, 7 runs (108 to 128 atoms): 332 to 2,231 s each on 16 vCPUs (AMD EPYC, Intel Xeon).", "PBEsol stresses of the perfect crystal, for its lattice, in the DFT code (1 atoms): 6 s on 16 vCPUs (AMD EPYC).", "PBEsol single point, with a search for lower electronic states, in the DFT code, 2 runs (108 atoms): 144 to 514 s each on 8 vCPUs (AMD EPYC, Intel Xeon).", "RPBE stresses of the perfect crystal, for its lattice, in the DFT code (1 atoms): 5 s on 16 vCPUs (AMD EPYC).", "RPBE single point, with a search for lower electronic states, in the DFT code, 2 runs (108 atoms): 247 to 260 s each on 8 vCPUs (AMD EPYC).", "PBEsol single point, with a search for lower electronic states, in the DFT code, 2 runs (128 atoms): 548 to 897 s each on 16 vCPUs (AMD EPYC, AMD EPYC 9755).", "PBEsol single point, with a search for lower electronic states, in the DFT code (128 atoms): 25 s on one H200.", "RPBE single point, with a search for lower electronic states, in the DFT code, 2 runs (128 atoms): 569 to 710 s each on 16 vCPUs (AMD EPYC 9755, Intel Xeon).", "RPBE single point, with a search for lower electronic states, in the DFT code (128 atoms): 21 s on one H200.", "r²SCAN relaxation (128 atoms): 321 s on 16 vCPUs (AMD EPYC).", "r²SCAN relaxation, 4 runs (128 atoms): 17 to 19 s each on one H100.", "r²SCAN single point, with a search for lower electronic states, in the DFT code, 3 runs (128 atoms): 195 to 250 s each on one H100.", "PBEsol single point, with a search for lower electronic states, in the DFT code, 2 runs (128 atoms): 30 to 33 s each on one H100.", "RPBE single point, with a search for lower electronic states, in the DFT code, 2 runs (128 atoms): 36 to 47 s each on one H100."]}